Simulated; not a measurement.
{"film": "amorphous Ga₂O₃", "defect": "one added Cl", "series": "Added Cl atoms in amorphous Ga₂O₃, from site to site", "method": "Plane-wave PAW DFT in our DFT code, at the one k-point (¼, ¼, ¼) and at the film's own fixed lattice. r²SCAN found the structures, with the middle of a smooth cutoff at 330 eV in the searches and then at 540 eV. HSE06, DD-PBE0 and HISS are single points at those structures, at 510 eV. DD-PBE0 has 1/ε∞ = 0.307 of exact exchange, by the film's calculated ε∞, and HISS is a double range-separated hybrid. An even number of electrons was relaxed without spin, and then tested for a lower magnetic state in r²SCAN, but not in the hybrids. \"HSE06, relaxed\" is no single point, but has each structure converged again in HSE06. At each charge DFT relaxed starting structures about the site. Where a first round of those gave a form of the wanted sort, with an even number of electrons, a learned potential proposed more. The lowest form of that sort was taken, which needn't be the lowest in the cell. Where hops were searched, it then settled, step by step, into any lower minimum that it reaches with its charge kept, either over less than 0.2 eV or, if that minimum is no hop away, by a way no higher than its lowest hop. The film wasn't annealed about it. Only the ion Cl⁻ was searched, between the film's atoms or in the place of an O that it pushes out. The first starts lay within about 3.5 Å of the chosen O, and were followed wherever they relaxed to. A hop moves the defect by over 1.5 Å, or changes which anions are bonded to each other. It keeps its charge all the way, and in r²SCAN has a barrier back of at least 0.15 eV. Ways on which the charge leaves for a band weren't aimed at, and don't count. A move of under 2.5 Å counts only if the ion both loses a metal and gains one. Changing places with an O was hardly searched. A hop may only cross the void that it's in, and leaving that can take several times as much, so the lowest doesn't show how mobile it is. A hop's barrier is r²SCAN's highest saddle over the start, with no zero-point energy or correction for images. Where it has several, those within 0.1 eV of that one were tested too, and some lower ones, as where its prefactor is large. Its rate adds the waiting time over any of them that lengthens the wait by a quarter or more in some method. An untested one may still be the slowest. A rate is along that one way, and counts no time in any minimum but the start. A hop's end may fall further. A single hop may be undone, so these aren't the activation energies of diffusion. Climbing-image nudged elastic bands (NEBs) ran towards the likeliest neighbouring minima. A saddle was sought at each hump, and any that converged was relaxed down both sides, until saddles, or NEBs with no hump, joined the two ends, or a few rounds had run. The lowest hops found are given, with each sort of end in turn. Rates are from harmonic transition-state theory with quantum modes and no thermal expansion, times Skodje and Truhlar's tunnelling factor for a parabolic barrier. A prefactor is one saddle's rate divided by exp(−barrier/kT), so it includes the zero-point energy, which the barrier leaves out. Every method's rate has r²SCAN's prefactor, in which any other mode within 15 cm⁻¹ of zero counts as 15. The modes are the whole cell's, at the lower cutoff. Structures and charges are r²SCAN's. A way that was still unjoined after a few rounds of NEBs was dropped, unless those put it under every joined hop, in which case more were run. In, Ga and Zn count as bonded to O, F or N within 2.65, 2.35 and 2.5 Å, and to Cl within 0.35 more. Two anions are bonded within 2.1 Å, or 2.3 with Cl. A metal's count of O leaves out an added O₂. Its bond to O is broken or made if it passes that length by 0.15 Å on both sides.", "film's_making": "The film is modelled by 8 cubic, periodic and stoichiometric cells of 180 atoms, with no surface and no hydrogen of their own. A learned potential cooled each from a melt, at 10 K/ps from 1,900 to 700 K, at no pressure. r²SCAN relaxed the cells to zero pressure, though a cube keeps a shear stress of about 1 GPa, and aged them: it put a vacancy (neutral, and +2) or a proton at each O, or a hydride beside each metal atom, relaxed, undid that and relaxed again, and kept any form that was over 0.04 eV lower with no O–O or metal–metal bond. A wider search can still find lower ones. A sputtered or ALD film isn't made so, and its structure may differ.", "known_errors": "At 14 sites of seven such defects in two compositions, r²SCAN's search was repeated with about twice the starts and paths. Two, of F and Cl in an O's place, found lower starts and hadn't ended. Of the others' 14 lowest barriers, eight stayed within 0.05 eV, and six fell, by 3 to 23%, so a lower hop is often missed. Converged again in cells four times as large, in r²SCAN at the lower cutoff, 13 barriers moved by 0.06 eV (root mean square; 4% of their mean), and one of them by about 20%. Another, which moves 26 atoms, didn't converge there. At the same structures, 94 r²SCAN barriers, none of them O₂'s, differed in VASP by 0.05 eV (root mean square; 4% of their mean), and the oxide ion's by 9%. Against the RPA at the same structures, 131 barriers of F, Cl, N₂ and the oxide ion differed by 8% in r²SCAN, 4% in HSE06, 5% in DD-PBE0 and 14% in HISS (root mean squares, over their mean of 1.3 eV). These defects' prefactors weren't tested, and nor was the harmonic approximation.", "lab_check": "We know of no measured barrier or rate that is surely this defect's, so these values are unchecked.", "cell": {"atoms": "Ga72 O108", "side_Å": 12.82, "film's_density_g/cm³": 5.26}, "site": "cell 4, site 93, an O that was chosen at random, apart from its cell's others", "charges": [{"charge": "−1", "start": {"it_is": "a chloride ion", "its_anions": [{"atom": "Cl", "its_metals_(and_how_many_O_each_has)": "Ga at 2.37 Å (4 O), Ga at 2.46 Å (4 O)", "Bader_charge_e": -0.67}]}, "search": "42 relaxations at neighbouring places, 66 NEBs and 19 saddles, some of which may be the same", "hops": [{"hop": "Cl moves to another place", "its_move_Å": 3.9, "its_metals": {"kept": "none", "lost": "Ga2", "gained": "Ga2"}, "saddles_on_the_way": 4, "film's_change": {"furthest_move": "Cl by 3.90 Å", "move_over_0.5_Å": "1 Cl, 9 O and 9 Ga", "bonds_broken": "8 Ga–O", "bonds_made": "11 Ga–O"}, "saddle": {"its_unstable_mode_moves_most": "Cl", "its_anions": [{"atom": "Cl", "its_metals_(and_how_many_O_each_has)": "Ga at 2.30 Å (4 O), Ga at 2.56 Å (4 O)", "Bader_charge_e": -0.66}], "atoms_within_3.5_Å_of_the_moving_Cl_xyz": "Cl 0.00 0.00 0.00; Ga -0.29 1.48 -1.74; Ga -0.70 -0.01 2.46; O -1.06 -1.73 1.68; O 2.32 0.24 -1.50; O -2.11 1.33 -1.24; O 2.28 -1.00 1.25; Ga 0.28 -2.68 0.72; O -1.83 1.37 1.96; O 0.97 2.71 -0.98; Ga 2.83 -1.32 -0.54; O 1.62 -2.76 -0.57; O 0.23 0.40 -3.23; Ga 2.68 1.88 -0.90; Ga -3.06 1.47 0.48", "imaginary_wavenumber_cm⁻¹": 51}, "end": {"it_is": "a chloride ion", "its_anions": [{"atom": "Cl", "its_metals_(and_how_many_O_each_has)": "Ga at 2.39 Å (4 O), Ga at 2.53 Å (4 O)", "Bader_charge_e": -0.65}]}, "end_over_the_start_eV": {"r²SCAN": 1.52, "HSE06": 1.54, "DD-PBE0": 1.55, "HISS": 1.64, "HSE06, relaxed": 1.55}, "barrier_eV": {"r²SCAN": 2.22, "HSE06": 2.21, "DD-PBE0": 2.22, "HISS": 2.33, "HSE06, relaxed": 2.21}, "barrier's_range_across_methods": {"eV": 0.12, "percent_of_their_mean": 5}, "zero-point_change_eV": 0.01, "rates": {"100 °C": {"prefactor_THz": 1.2, "log10_of_the_rate_per_second": {"r²SCAN": -17.9, "HSE06": -17.7, "DD-PBE0": -17.9, "HISS": -19.3, "HSE06, relaxed": -17.8}, "range_in_decades": 1.6}, "250 °C": {"prefactor_THz": 1.3, "log10_of_the_rate_per_second": {"r²SCAN": -9.2, "HSE06": -9.1, "DD-PBE0": -9.2, "HISS": -10.3, "HSE06, relaxed": -9.2}, "range_in_decades": 1.2}, "400 °C": {"prefactor_THz": 1.3, "log10_of_the_rate_per_second": {"r²SCAN": -4.5, "HSE06": -4.4, "DD-PBE0": -4.5, "HISS": -5.3, "HSE06, relaxed": -4.4}, "range_in_decades": 0.9}}, "notes": ["Much of the cell rearranges on the way, so its barrier and prefactor may depend strongly on the cell's size."]}, {"hop": "Cl moves to another place", "its_move_Å": 2.31, "its_metals": {"kept": "Ga", "lost": "Ga", "gained": "Ga"}, "saddles_on_the_way": 2, "film's_change": {"furthest_move": "O by 3.17 Å", "move_over_0.5_Å": "4 O, 1 Cl and 1 Ga", "bonds_broken": "4 Ga–O", "bonds_made": "3 Ga–O"}, "saddle": {"its_unstable_mode_moves_most": "O", "its_anions": [{"atom": "Cl", "its_metals_(and_how_many_O_each_has)": "Ga at 2.46 Å (4 O), Ga at 2.49 Å (4 O), Ga at 2.59 Å (5 O)", "Bader_charge_e": -0.68}], "moving_O's_metals": "Ga at 1.85 Å (4 O), Ga at 1.96 Å (5 O)", "atoms_within_3.5_Å_of_the_moving_O_xyz": "O 0.00 0.00 0.00; Ga 0.15 -1.19 -1.42; Ga 0.21 1.77 0.80; Ga -2.24 0.30 1.24; O 0.86 0.83 2.34; Cl -0.71 0.80 -2.59; O -1.63 2.02 1.17; O -1.77 -1.44 1.78; O 0.02 2.79 -0.82; O 1.24 -2.01 1.76; Ga 2.24 -0.41 1.87; O -0.63 -2.84 -0.87; O 1.80 -2.12 -1.46; Ga -1.62 -2.92 0.67", "imaginary_wavenumber_cm⁻¹": 128}, "end": {"it_is": "a chloride ion", "its_anions": [{"atom": "Cl", "its_metals_(and_how_many_O_each_has)": "Ga at 2.35 Å (4 O), Ga at 2.38 Å (4 O)", "Bader_charge_e": -0.66}]}, "end_over_the_start_eV": {"r²SCAN": 0.76, "HSE06": 0.79, "DD-PBE0": 0.8, "HISS": 0.81, "HSE06, relaxed": 0.79}, "barrier_eV": {"r²SCAN": 2.39, "HSE06": 2.47, "DD-PBE0": 2.56, "HISS": 2.73, "HSE06, relaxed": 2.48}, "barrier's_range_across_methods": {"eV": 0.34, "percent_of_their_mean": 14}, "zero-point_change_eV": -0.07, "rates": {"100 °C": {"prefactor_THz": 95.0, "log10_of_the_rate_per_second": {"r²SCAN": -18.3, "HSE06": -19.4, "DD-PBE0": -20.6, "HISS": -22.9, "HSE06, relaxed": -19.5}, "range_in_decades": 4.6}, "250 °C": {"prefactor_THz": 72.0, "log10_of_the_rate_per_second": {"r²SCAN": -9.2, "HSE06": -10.0, "DD-PBE0": -10.8, "HISS": -12.5, "HSE06, relaxed": -10.1}, "range_in_decades": 3.3}, "400 °C": {"prefactor_THz": 64.0, "log10_of_the_rate_per_second": {"r²SCAN": -4.1, "HSE06": -4.7, "DD-PBE0": -5.4, "HISS": -6.7, "HSE06, relaxed": -4.8}, "range_in_decades": 2.6}}}], "barriers_of_the_other_hops_that_were_found,_in_r²SCAN_at_the_lower_cutoff_eV": [2.64, 2.76, 2.93]}], "note_on_the_runs": "A run of rough relaxations has up to four, with the time of all and the steps of the longest.", "run_times": ["rough r²SCAN relaxations of a search, in our DFT code, 12 runs (181 atoms): 186 to 2,772 s each on 4 vCPUs (AMD EPYC, Intel Xeon).", "rough r²SCAN bands, with their saddles and descents, in our DFT code, 66 runs (181 atoms): 263 to 5,359 s each on 4 vCPUs (AMD EPYC, AMD EPYC 9755, Intel Xeon).", "r²SCAN saddle search and single point, in our DFT code, 2 runs (181 atoms): 200 to 409 s each on 8 vCPUs (AMD EPYC, Intel Xeon).", "single points in HSE06, DD-PBE0, HISS, with the search for lower states, in our DFT code, 4 runs (181 atoms): 38 to 54 s each on one H100.", "HSE06 saddle search and single point, in our DFT code, 2 runs (181 atoms): 25 to 30 s each on one H100.", "r²SCAN relaxation and single point, in our DFT code, 2 runs (181 atoms): 432 to 552 s each on 8 vCPUs (Intel Xeon).", "HSE06 relaxation and single point, in our DFT code, 2 runs (181 atoms): 22 s each on one H100.", "the whole cell's rough r²SCAN force constants, by finite differences, in our DFT code, 3 runs (181 atoms): 174 to 176 s each on one H100."]}